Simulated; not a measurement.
{"material": "amorphous Si₇₈Sr₂₂ oxynitride with 18% N", "family": "silicate, aluminate and oxynitride glasses", "design": {"Al": 0, "Mg": 0, "Sr": 22, "La": 0, "Y": 0, "Sc": 0, "Ta": 0, "Ti": 0, "nitrogen": 18}, "nominal_atomic_percent": {"Si": 29.62, "Sr": 8.36, "O": 50.86, "N": 11.16}, "method": "One small cell of this glass, which a learned potential quenched from the melt. r²SCAN in the DFT code relaxed the atoms without spin, in a cell whose volume the potential had set, and HSE06 was run on the result. A gap lies between a cell's highest filled and lowest empty levels at Γ, so tail and defect states count. The formation energy is from the elements' crystals and O₂ and N₂ molecules, with no correction. The quench is many orders of magnitude faster than any real melt's, and the glass has no hydrogen or pores, so a deposited film may be denser or lighter. This composition may crystallise, unmix or lose nitrogen when it is really melted.", "check_against_measurements": "None of these values has been checked against measurements.", "atoms_in_the_cell": {"N": 8, "O": 41, "Si": 23, "Sr": 7}, "shows_crystalline_order": false, "formation_energy_ev_per_atom": -2.685, "r2scan_gap_ev": 3.481, "hse06_gap_ev": 4.389, "relaxation": {"converged": true, "steps": 7, "energy_change_ev": -0.101, "largest_force_left_ev_per_angstrom": 0.047}, "structure_from_the_learned_potential": {"cubic_cell_side_angstrom": 10.425, "positions_angstrom": {"N": [[9.173, 5.473, 7.624], [8.352, 3.294, 8.882], [1.278, 1.9, 6.429], [6.325, 5.855, 9.689], [8.599, 4.146, 4.004], [3.117, 7.369, 1.594], [3.588, 5.558, 8.953], [5.171, 8.09, 5.196]], "O": [[2.425, 2.304, 1.282], [8.942, 5.686, 10.406], [9.797, 7.355, 5.894], [5.103, 8.831, 0.266], [7.874, 8.85, 4.577], [0.368, 7.567, 8.409], [9.493, 0.966, 7.942], [8.137, 8.02, 7.91], [0.103, 8.841, 3.851], [2.768, 7.562, 7.22], [6.641, 5.794, 4.578], [5.829, 9.002, 2.863], [7.236, 5.397, 1.994], [2.526, 8.566, 9.623], [2.226, 4.878, 2.137], [2.194, 4.901, 6.728], [8.112, 2.211, 2.143], [4.891, 1.347, 7.447], [9.594, 0.091, 2.45], [1.325, 9.886, 7.601], [9.97, 10.33, 5.643], [7.373, 7.718, 0.945], [4.659, 5.827, 6.373], [4.247, 5.85, 3.618], [0.152, 3.317, 2.189], [9.17, 1.069, 0.01], [2.116, 3.024, 3.97], [4.806, 1.532, 2.138], [9.771, 1.8, 4.173], [4.524, 4.915, 1.06], [1.518, 0.499, 3.993], [8.961, 6.796, 3.465], [5.784, 2.822, 5.439], [3.657, 1.152, 5.152], [5.212, 3.41, 9.167], [7.239, 10.293, 1.171], [3.064, 10.083, 1.312], [6.043, 0.184, 5.167], [4.176, 1.225, 9.94], [6.879, 1.145, 9.071], [0.482, 4.304, 9.451]], "Si": [[10.289, 0.159, 4.0], [5.15, 6.465, 4.903], [5.384, 1.774, 8.961], [3.458, 8.652, 0.575], [0.282, 0.593, 6.914], [9.266, 2.916, 3.122], [1.737, 8.438, 8.166], [2.119, 1.69, 4.984], [7.429, 6.125, 0.485], [3.244, 5.927, 7.344], [9.386, 7.132, 7.496], [5.149, 1.408, 5.799], [6.395, 8.949, 1.331], [6.269, 9.129, 4.483], [8.51, 1.673, 9.061], [4.907, 4.997, 9.824], [8.544, 0.764, 1.449], [9.288, 8.022, 4.501], [1.763, 3.319, 2.39], [9.343, 4.612, 9.082], [3.679, 1.198, 1.117], [3.596, 5.844, 2.08], [7.92, 5.563, 3.502]], "Sr": [[6.862, 4.344, 7.099], [5.951, 3.302, 3.039], [5.893, 7.942, 8.229], [1.03, 6.304, 0.2], [2.312, 3.133, 8.518], [0.093, 4.226, 5.842], [2.956, 8.949, 3.787]]}}, "structure_relaxed_by_dft": {"cubic_cell_side_angstrom": 10.425, "positions_angstrom": {"N": [[9.165, 5.48, 7.618], [8.36, 3.292, 8.886], [1.254, 1.9, 6.417], [6.314, 5.879, 9.68], [8.579, 4.141, 3.987], [3.119, 7.36, 1.586], [3.591, 5.536, 8.936], [5.16, 8.081, 5.183]], "O": [[2.446, 2.302, 1.278], [8.933, 5.704, 10.393], [9.82, 7.361, 5.908], [5.101, 8.839, 0.281], [7.871, 8.827, 4.604], [0.377, 7.552, 8.43], [9.495, 0.975, 7.932], [8.156, 8.059, 7.889], [0.093, 8.836, 3.847], [2.769, 7.553, 7.218], [6.642, 5.793, 4.575], [5.853, 9.007, 2.867], [7.215, 5.436, 1.986], [2.553, 8.566, 9.608], [2.226, 4.873, 2.143], [2.184, 4.928, 6.714], [8.13, 2.209, 2.136], [4.879, 1.336, 7.472], [9.582, 0.078, 2.443], [1.31, 9.867, 7.575], [9.952, 10.316, 5.629], [7.39, 7.753, 0.921], [4.664, 5.813, 6.355], [4.249, 5.855, 3.599], [0.164, 3.322, 2.206], [9.186, 1.069, 10.421], [2.162, 2.992, 3.955], [4.78, 1.474, 2.211], [9.795, 1.806, 4.171], [4.523, 4.89, 1.054], [1.516, 0.484, 3.98], [8.96, 6.789, 3.493], [5.756, 2.795, 5.455], [3.636, 1.112, 5.179], [5.224, 3.403, 9.18], [7.212, 10.334, 1.157], [3.047, 10.069, 1.315], [6.027, 0.166, 5.189], [4.214, 1.216, 9.987], [6.885, 1.14, 9.061], [0.481, 4.341, 9.461]], "Si": [[10.281, 0.156, 3.992], [5.154, 6.45, 4.89], [5.394, 1.777, 8.977], [3.458, 8.645, 0.566], [0.261, 0.584, 6.895], [9.27, 2.911, 3.126], [1.733, 8.425, 8.158], [2.107, 1.676, 4.982], [7.43, 6.153, 0.471], [3.254, 5.924, 7.333], [9.384, 7.136, 7.504], [5.125, 1.387, 5.821], [6.404, 8.966, 1.335], [6.273, 9.121, 4.495], [8.511, 1.674, 9.052], [4.909, 5.0, 9.819], [8.548, 0.77, 1.432], [9.294, 8.017, 4.527], [1.769, 3.305, 2.391], [9.346, 4.614, 9.071], [3.682, 1.184, 1.144], [3.6, 5.827, 2.068], [7.909, 5.565, 3.487]], "Sr": [[6.873, 4.363, 7.104], [5.95, 3.261, 3.063], [5.922, 8.03, 8.209], [0.966, 6.321, 0.231], [2.289, 3.161, 8.528], [0.103, 4.289, 5.817], [2.994, 8.98, 3.789]]}}, "run_times": ["a learned potential's quench at 7 K/ps in LAMMPS, 4 melts to a run, 4 runs (395 to 398 atoms): 3,407 to 3,484 s each on 4 vCPUs (AMD EPYC).", "a learned potential's quench of 6 small cells in LAMMPS (84 atoms): 216 s on 4 vCPUs (AMD EPYC).", "r²SCAN relaxation, 6 runs (77 to 84 atoms): 22 to 93 s each on 16 vCPUs (AMD EPYC, Intel Xeon).", "r²SCAN single point, 6 runs (77 to 84 atoms): 6 to 8 s each on 16 vCPUs (AMD EPYC, Intel Xeon).", "HSE06 single point, 6 runs (77 to 84 atoms): 11 to 15 s each on 16 vCPUs (AMD EPYC)."]}